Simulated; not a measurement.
{"formula": "Nb5Au4Si4", "space_group": "I4/m", "property": "plasma frequency and Fermi velocity", "method": {"name": "r²SCAN", "program": "The DFT code and BoltzTraP2 26.3.1", "known_error": "In our tests on 28 metals, its plasma frequencies missed the measured ones by 13% in the median and were mostly too high, most of all in the magnets Fe and FeSn, at 1.7 and 2.6 times the measured."}, "notes": ["BoltzTraP2 interpolated the bands from 353 irreducible k-points. The sums over the Fermi surface are at 300 K, without spin–orbit coupling. The plasma frequency is Drude's, unscreened. All electrons are taken to have one mean free path λ, which isn't calculated. Correlations that make electrons heavier are left out."], "structure": {"cell": {"a": 10.693, "c": 3.718}, "sites": [["Nb", "2a", 0, 0, 0], ["Nb", "8h", 0.314, 0.3788, 0], ["Au", "8h", 0.1145, 0.6002, 0], ["Si", "8h", 0.0586, 0.2383, 0]], "relaxed_in": "r²SCAN", "starting_structure": "a guess, made by putting other elements into another crystal's structure, and relaxing or resizing it with learned potentials"}, "values": {"plasma_frequency_eV": 2.68, "rms_fermi_velocity_1e5_m_per_s": 3.32, "resistivity_times_mean_free_path_1e-16_ohm_m2": 24.9, "lowest_plasma_frequency_eV": 2.44, "highest_plasma_frequency_eV": 3.1, "resistivity_times_mean_free_path_along_best_axis_1e-16_ohm_m2": 19.1, "resistivity_times_mean_free_path_along_worst_axis_1e-16_ohm_m2": 29.3}, "ground_state": {"method": "r²SCAN", "program": "dft", "energy_above_hull_meV_per_atom": 60, "magnetic_order": "none"}, "notes_on_the_results": {"notes": ["The plasma frequency is 2.44 eV in the ab plane and 3.10 along c, with a root mean square of 2.68. On their own k-mesh, these sums have 0.41 states per eV and atom at the Fermi level.", "The resistivity times λ is 29.3 × 10⁻¹⁶ Ω m² in the ab plane and 19.1 along c, with a harmonic mean of 24.9."]}, "run_times": {"this_property": ["r²SCAN single point with band energies, 5 runs (13 atoms, 324 k-points): from 10 s (bands at 53 k-points) to 42 s (bands at 353 k-points) on 16 vCPUs (Intel Xeon), summing to 2.5 min.", "BoltzTraP2, band interpolation and Boltzmann transport, 3 runs (13 atoms, 5 bands): from 2 s (53 irreducible k-points) to 3 s (353 irreducible k-points) on 4 vCPUs (AMD EPYC), summing to 8 s.", "Together these used 40 vCPU-minutes."]}}